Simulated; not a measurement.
{"series": "Adsorption of AlCl3 on rutile SnO₂(110)", "what_changes": "how the surface is ended", "about": "These values are gathered from the members' own records, and the series may have further members that aren't given here. A pair of members is compared in the methods that have both. The methods disagree on it if two put it in opposite orders, each by more than any stated margin, and it's otherwise too close to tell if one is within that margin. Signs are counted likewise. A percentage is null where the mean size is within the margin. Agreement between methods doesn't show that they're right.", "quantities": [{"quantity": "adsorption energy, in eV", "methods_and_checks": ["Plane-wave PAW DFT, with one adsorbate in a periodic slab's cell. A learned potential proposed the poses, r²SCAN+rVV10 relaxed the best, and the other functionals took its lowest structure, which they relaxed again on metals and left as it was elsewhere, so another form may be lower in them. Each value is for the lowest structure found in which the adsorbate stays whole, counted from the clean slab and the free adsorbate, and is negative for binding. A member that reacted in every start, or in effect in its lowest structure, is missing. Reactions weren't searched for and no barrier was calculated, so a member with no remark on a lower product may be only metastable too. Members can also differ in their cell, as each one's coverage shows, and unlike surfaces in their slab's thickness and in how fully they're ended."], "members": [{"member": "bare rutile SnO₂(110)", "note": "0.8 per nm²; Al bonded to the surface's O at 1.90 Å, with 2 Al–Cl bonds much stretched; counted from the monomer, though its vapour can be largely dimers; its class is unchecked against measurements; its own record has a doubt", "r²SCAN+rVV10": -3.47, "rev-vdW-DF2": -2.95, "RPBE-D3": -2.68, "HSE06-D3": -3.59, "ωB97M-V": -3.63}, {"member": "fluorinated rutile SnO₂(110), with 4.7 terminal F and 4.7 bridging F per nm²", "note": "0.8 per nm²; Al bonded to the surface's F at 1.84 Å; counted from the monomer, though its vapour can be largely dimers; the search also met a lower product of a reaction, at -1.91 eV in r²SCAN+rVV10; its class is unchecked against measurements; its own record has a doubt", "r²SCAN+rVV10": -1.31, "rev-vdW-DF2": -1.12, "RPBE-D3": -0.99, "HSE06-D3": -1.32}, {"member": "hydroxylated rutile SnO₂(110), with 4.7 terminal OH and 4.7 bridging OH per nm²", "note": "0.8 per nm²; Al bonded to the surface's O at 1.78 Å, hydrogen-bonded, with 1 O–H bond of the slab opened; counted from the monomer, though its vapour can be largely dimers; its class is unchecked against measurements", "r²SCAN+rVV10": -2.27, "rev-vdW-DF2": -1.93, "RPBE-D3": -1.77, "HSE06-D3": -2.45, "ωB97M-V": -2.3}], "agreement": {"margin": 0.05, "all methods": {"on_each_member's_sign": {"agree": 3, "disagree": 0}, "on_each_pair's_order": {"agree": 3, "disagree": 0}}, "rev-vdW-DF2 against r²SCAN+rVV10": {"on_each_member's_sign": {"agree": 3, "disagree": 0}, "on_each_pair's_order": {"agree": 3, "disagree": 0}, "mean_difference": 0.35, "mean_absolute_difference_as_percent_of_the_mean_size": 14.9, "mean_absolute_difference_in_changes_between_members_as_percent_of_their_mean_size": 15.3}, "RPBE-D3 against r²SCAN+rVV10": {"on_each_member's_sign": {"agree": 3, "disagree": 0}, "on_each_pair's_order": {"agree": 3, "disagree": 0}, "mean_difference": 0.537, "mean_absolute_difference_as_percent_of_the_mean_size": 22.8, "mean_absolute_difference_in_changes_between_members_as_percent_of_their_mean_size": 21.8}, "HSE06-D3 against r²SCAN+rVV10": {"on_each_member's_sign": {"agree": 3, "disagree": 0}, "on_each_pair's_order": {"agree": 3, "disagree": 0}, "mean_difference": -0.103, "mean_absolute_difference_as_percent_of_the_mean_size": 4.4, "mean_absolute_difference_in_changes_between_members_as_percent_of_their_mean_size": 7.9}, "ωB97M-V against r²SCAN+rVV10": {"on_each_member's_sign": {"agree": 2, "disagree": 0}, "on_each_pair's_order": {"agree": 1, "disagree": 0}, "mean_difference": -0.095, "mean_absolute_difference_as_percent_of_the_mean_size": 3.3, "mean_absolute_difference_in_changes_between_members_as_percent_of_their_mean_size": 10.8}}}]}